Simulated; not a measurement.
{"series": "Competing phases: a (hkl) superlattice of perovskite BaTiO₃ and BaZrO₃, with 2 and 2 planes of cations in turn, stress-free", "what_changes": "the layers' plane", "about": "These values are gathered from the members' own records, and the series may have further members that aren't given here. A pair of members is compared in the methods that have both. The methods disagree on it if two put it in opposite orders, each by more than any stated margin, and it's otherwise too close to tell if one is within that margin. Signs are counted likewise. A percentage is null where the mean size is within the margin. Agreement between methods doesn't show that they're right.", "quantities": [{"quantity": "its energy over the compounds into which it could split, in meV per formula unit", "methods_and_checks": ["DFT in VASP at 0 K, in small ordered cells, from structures that the learned potential PET-MAD proposed. Each functional has its own relaxations, but for HSE06, which is on the r²SCAN+rVV10 structures. For such cells it has no check against measurements."], "members": [{"member": "(001)", "r²SCAN+rVV10": 31.2, "PBEsol": 32.4, "LDA": 47.9, "HSE06": 18.9}, {"member": "(110)", "r²SCAN+rVV10": 21.2, "PBEsol": 23.5, "LDA": 32.7, "HSE06": 14.0}, {"member": "(111)", "r²SCAN+rVV10": 33.6, "PBEsol": 34.3, "LDA": 30.2, "HSE06": 44.5}], "agreement": {"margin": 1.5, "all methods": {"on_each_member's_sign": {"agree": 3, "disagree": 0}, "on_each_pair's_order": {"agree": 1, "disagree": 2}}, "PBEsol against r²SCAN+rVV10": {"on_each_member's_sign": {"agree": 3, "disagree": 0}, "on_each_pair's_order": {"agree": 3, "disagree": 0}, "mean_difference": 1.4, "mean_absolute_difference_as_percent_of_the_mean_size": 4.9, "mean_absolute_difference_in_changes_between_members_as_percent_of_their_mean_size": 12.9}, "LDA against r²SCAN+rVV10": {"on_each_member's_sign": {"agree": 3, "disagree": 0}, "on_each_pair's_order": {"agree": 1, "disagree": 2}, "mean_difference": 8.27, "mean_absolute_difference_as_percent_of_the_mean_size": 36.7, "mean_absolute_difference_in_changes_between_members_as_percent_of_their_mean_size": 162.1}, "HSE06 against r²SCAN+rVV10": {"on_each_member's_sign": {"agree": 3, "disagree": 0}, "on_each_pair's_order": {"agree": 3, "disagree": 0}, "mean_difference": -2.87, "mean_absolute_difference_as_percent_of_the_mean_size": 35.3, "mean_absolute_difference_in_changes_between_members_as_percent_of_their_mean_size": 187.1}}}]}